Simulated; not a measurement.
{"property": "binding of a point defect to a dislocation", "host": "Rh", "host_structure": "fcc", "dislocation": "1/2⟨110⟩ 60° dislocation", "burgers_vector": "1/2⟨110⟩, 2.67 Å long", "line": "⟨110⟩", "glide_plane": "{111}", "defect": "Re in place of Rh", "series": ["Substitutes for Rh, and its vacancy, at the 1/2⟨110⟩ 60° dislocation in Rh, by defect", "Re in place of Rh at the dislocations of Rh, by dislocation", "Substitutional Re at the 1/2⟨110⟩ 60° dislocation in fcc elements, by host"], "definition": "The defect's energy in the perfect crystal less that at its best place found at the core, each over the same cell without it, so that a positive value means attraction. The defect is defined by the atoms added and removed, and may take any shape.", "cell": "A periodic cell of 630 atoms, 8.0 Å long along the line, has two straight dislocations of opposite sign. Each lies 24 Å from the nearest other, and the cell was strained to cancel its mean normal stresses across the line, which leaves shear stresses of up to 1.8 GPa. Like dislocations repeat every 41 Å on a glide plane, which makes a split or spread core narrower than a lone one. One dislocation takes the defect.", "method": "Plane-wave PAW DFT in our DFT code, at 0 K, with no vibrations or spin–orbit coupling. Every run has a cutoff of 330 eV (the middle of its fade, and below the program's default for many elements), with our DFT code's larger frozen core for Rh, and Gaussian smearing of 0.25 eV. PBEsol relaxed the structures, at its own lattice. The values in r²SCAN and RPBE are single points on those, scaled to each one's own volume. Each supercell's energy follows our DFT code's search for lower electronic states, magnetic ones included. The reference is a perfect supercell of 243 atoms with the same length along the line. Forces are under 0.02 eV/Å, with the atoms over 11 Å across the line from the defect held, on a 1×1×2 k-mesh that is shifted by a quarter step. Half-shifted meshes of 2×3×8 and 3×3×8 in the two cells, run from the same moments with no new search, change PBEsol's binding by +0.00 eV, which is added to each method's value. They also decide between places within 0.08 eV.", "search": "At the core the learned potential PET-MAD made 42 relaxations, from unlike sites and from random leaps. DFT relaxed 6 structures: the lowest of those and some sites picked for their strain or bonding. The perfect crystal was searched likewise, with 1 in DFT.", "known_errors": "This kind of calculation narrowly missed its check against measurements. r²SCAN gave 9 of 13 bindings within a factor of 1.5 (median error 18%), while H in Al, N in Fe, O in Ta and Ag in Al were 36 to 70% too weak. Differences between like cases had 13 of 16 signs right, but a median error of 53%, where 50% was allowed. That covers only the hosts Al, Fe, Ni, Cu, Ag, Ta and W. In a test with embedded-atom potentials, this cell bound a vacancy 15% more strongly in Al and 26% more strongly in Cu than a cell over twice as wide. In 5 DFT repeats, a line at least half as long again changed the binding by 0.015 eV (3%) on average. In 11 random cases, a search twice as wide and from another seed changed none by over 0.03 eV (3%). On nine bindings in Al, Cu, Mo and W, eight of them in smaller cells, r²SCAN in VASP differed by 0.012 eV (2%) on average, and by at most 0.035 eV (9%). On 27 in Al, Nb and Ta it differed by 0.029 eV (4%) on average, and most for Fe, whose moments differed too: by 0.12 eV (14%) in Ta, and by 0.23 eV in Nb, where our DFT code found no binding. In 58 tests of r²SCAN, PBEsol and RPBE on small cells, these settings gave forces within 0.5% of those at 600 eV with the default cores.", "binding_energy_eV": {"PBEsol": 0.16, "r²SCAN": 0.16, "RPBE": 0.12}, "agreement": "All find attraction. They span 0.04 eV, or 27% of their mean size.", "by_place": {"about": "PBEsol's binding at each unlike place that it relaxed, on the relaxations' mesh, plus the finer meshes' change of the best place's binding. So the other rows can be 0.1 eV off.", "columns": ["x from the core's middle (Å)", "y", "the clean site's volume (% over the crystal's)", "nearest atoms", "binding (eV)"], "rows": [[-1.1, 3.4, 4.0, "12 Rh at 2.61–2.77 Å", 0.16], [2.2, 1.3, 4.0, "12 Rh at 2.56–2.78 Å", 0.12], [3.1, -11.9, -0.2, "12 Rh at 2.64–2.66 Å", 0.01, "between the dislocations"], [-2.6, 1.3, 7.3, "12 Rh at 2.57–2.88 Å", -0.02], [-4.4, -3.1, -3.2, "12 Rh at 2.58–2.69 Å", -0.02], [6.0, -0.9, -0.8, "11 Rh at 2.52–2.69 Å", -0.14]]}, "structures_in_PBEsol": {"about": "Of the main states. Atoms are given in Å from the guest, with z along the line, and at the core y normal to {111}. The crystal's nearest neighbours are 2.67 Å apart. A Löwdin charge depends on its basis, and suits only a comparison of the two places.", "clean_core": {"atoms_unlike_the_crystal's_by_common_neighbour_analysis_in_2.67_ang_of_line": {"hcp": 7, "other": 3}}, "at_the_core": {"ang_from_the_core's_middle": 3.6, "side": "away from the extra half-plane (stretched)", "clean_site's_Voronoi_volume_percent_over_the_crystal's": 4.0, "nearest_atoms": "12 Rh at 2.61–2.77 Å", "ang_off_its_site": 0.03, "host_atoms_that_moved_over_0.3_bonds": 0, "Lowdin_charge_e": 0.3, "moment_added_to_the_cell_muB": 0.0, "atoms": ["Re 0.00 0.00 0.00", "Rh 0.92 -2.10 1.23", "Rh -1.56 -2.10 -0.11", "Rh 0.01 0.03 -2.63", "Rh 0.00 0.01 2.63", "Rh -0.79 2.19 -1.27", "Rh 1.57 2.18 0.09", "Rh -0.80 2.18 1.39", "Rh 0.92 -2.10 -1.43", "Rh -2.39 0.04 1.30", "Rh 2.41 0.05 -1.28", "Rh -2.40 0.05 -1.36", "Rh 2.41 0.05 1.37", "Rh -1.57 -2.12 2.57", "Rh 1.61 2.20 -2.58", "Rh -1.55 -2.11 -2.80", "Rh 1.60 2.19 2.78", "Rh -3.21 2.24 0.03", "Rh 3.36 -2.09 -0.07"]}, "in_the_perfect_crystal": {"nearest_atoms": "12 Rh at 2.64–2.66 Å", "ang_off_its_site": 0.0, "host_atoms_that_moved_over_0.3_bonds": 0, "Lowdin_charge_e": 0.28, "moment_added_to_the_cell_muB": 0.0, "atoms": ["Re 0.00 0.00 0.00", "Rh 0.00 0.00 -2.64", "Rh 0.00 0.00 2.64", "Rh -1.53 -2.17 0.00", "Rh 1.53 2.17 0.00", "Rh 0.77 -2.17 1.33", "Rh -2.30 0.00 1.33", "Rh -0.77 2.17 1.33", "Rh 0.77 -2.17 -1.33", "Rh 2.30 0.00 -1.33", "Rh -0.77 2.17 -1.33", "Rh -2.30 0.00 -1.33", "Rh 2.30 0.00 1.33", "Rh -1.54 -2.19 -2.68", "Rh 1.55 2.19 2.68", "Rh 1.55 2.19 -2.68", "Rh -1.55 -2.18 2.68", "Rh 3.09 -2.19 0.00", "Rh -3.09 2.19 0.00"]}}, "run_times": ["PBEsol relaxation of the host alone in the dipole's cell, with a search for lower electronic states, in our DFT code (630 atoms): 153 s on one H200.", "a search of a defect's sites and shapes, with the learned potential PET-MAD, 2 runs (243 to 630 atoms): 135 to 157 s each on 16 vCPUs (AMD EPYC, Intel Xeon).", "PBEsol relaxation of the defect in the dipole's cell, with a search for lower electronic states, in our DFT code, 6 runs (630 atoms): 141 to 146 s each on one H200.", "PBEsol single point of the host alone in the dipole's cell, on a finer mesh, in our DFT code (630 atoms): 138 s on one H200.", "PBEsol single point of the defect in the dipole's cell, on a finer mesh, in our DFT code, 2 runs (630 atoms): 135 to 136 s each on one H200.", "r²SCAN single point of the defect in the dipole's cell, with a search for lower electronic states, in our DFT code (630 atoms): 237 s on one H200.", "r²SCAN single point of the host alone in the dipole's cell, with a search for lower electronic states, in our DFT code (630 atoms): 235 s on one H200.", "RPBE single point of the defect in the dipole's cell, with a search for lower electronic states, in our DFT code (630 atoms): 149 s on one H200.", "RPBE single point of the host alone in the dipole's cell, with a search for lower electronic states, in our DFT code (630 atoms): 135 s on one H200.", "PBEsol relaxation of the host alone in the perfect supercell, with a search for lower electronic states, in our DFT code (243 atoms): 627 s on 16 vCPUs (AMD EPYC).", "PBEsol relaxation of the defect in the perfect supercell, with a search for lower electronic states, in our DFT code (243 atoms): 916 s on 16 vCPUs (AMD EPYC).", "PBEsol single point of the host alone in the perfect supercell, on a finer mesh, in our DFT code (243 atoms): 26 s on one H100.", "PBEsol single point of the defect in the perfect supercell, on a finer mesh, in our DFT code (243 atoms): 29 s on one H200.", "r²SCAN single point of the defect in the perfect supercell, with a search for lower electronic states, in our DFT code (243 atoms): 1,268 s on 16 vCPUs (Intel Xeon).", "r²SCAN single point of the host alone in the perfect supercell, with a search for lower electronic states, in our DFT code (243 atoms): 1,103 s on 16 vCPUs (AMD EPYC).", "RPBE single point of the defect in the perfect supercell, with a search for lower electronic states, in our DFT code (243 atoms): 994 s on 16 vCPUs (Intel Xeon).", "RPBE single point of the host alone in the perfect supercell, with a search for lower electronic states, in our DFT code (243 atoms): 514 s on 16 vCPUs (AMD EPYC)."]}